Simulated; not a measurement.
{"property": "wetting of a surface by a metal: the energies of its first pseudomorphic layers", "metal": "Cu", "substrate": "Mo(100)", "series": ["Whole layers on Mo(100), by the metal", "Whole layers of Cu, by the substrate"], "slab": "The slab was cut from the bulk crystal, and its lowest 2 atoms are held. Its cell has 10 atoms.", "method": "Plane-wave PAW DFT, with a dipole correction, a 15×15 k-mesh and 0.15 eV of Gaussian smearing, from which the energies are extrapolated to none. r²SCAN+rVV10 (cutoff 450 eV) chose the structures. PBEsol (420 eV), rev-vdW-DF2 (420 eV) and RPBE (420 eV) relaxed those again wherever they give a value, with no wider search. Each of these has its own lattice constant. In the DFT code each final energy had a search for lower electronic states with collinear spins, which doesn't try every magnetic order. There is no spin–orbit, zero-point or thermal term, and no vibrations were calculated. The free atom is in each method's lowest state, which needn't be the real atom's.", "search": "Each layer has one atom in the face's smallest cell. It was relaxed from each deep hollow of the best stack so far. Each method then relaxed the best again from a shifted start with no symmetry, while the other places may be saddles. The buried layer began as the first, with its atom and the substrate's top one swapped. The face's smallest cell allows nothing with a longer period, such as a slightly denser or looser layer, a dislocation, a ripple, or an alloy or antiferromagnetic order within a layer, any of which could lie lower. The clean face is unreconstructed too, which favours wetting where the real one reconstructs.", "definitions": "A layer's energy is the best stack's with it less the best without it, for each atom, over the unstrained bulk metal. If the first is negative, a whole layer is lower than large islands on this bare surface, so the metal wets it in equilibrium. If it's positive, this pseudomorphic layer alone doesn't wet.", "known_errors": "This method missed our own mark against measurements. In r²SCAN+rVV10 the first layer's sign gave the observed growth in 29 of 35 pairs, and wrongly said 'wets' in 1 and 'does not wet' in 5, while guessing that metals alone are wetted gets 29. Most of the latter misses are cobalt's. Real growth needn't be in equilibrium, and no nitride or carbide was among those pairs. On twelve of their own faces, metals' layers, which should be zero, were within 0.04 eV of it (about 1% of their cohesive energies). The smallest cell can hold a layer that isn't stable. Growing a stack layer by layer can miss a lower one. ", "doubts": ["Some of these results are doubtful; see the notes after them."], "layers'_energies_over_the_bulk_metal_eV": {"layer 1": {"r²SCAN+rVV10": -0.26, "PBEsol": -0.29, "rev-vdW-DF2": -0.34, "RPBE": -0.34}, "layer 2": {"r²SCAN+rVV10": -0.16, "PBEsol": -0.14, "rev-vdW-DF2": -0.15, "RPBE": -0.15}, "layer 3": {"r²SCAN+rVV10": 0.22, "PBEsol": 0.21, "rev-vdW-DF2": 0.16, "RPBE": 0.15}}, "agreement_on_the_sign": {"layer 1": "all 4 methods agree", "layer 2": "all 4 methods agree", "layer 3": "all 4 methods agree"}, "first_layer's_change_of_the_surface_energy_J_per_m2": {"r²SCAN+rVV10": -0.42, "PBEsol": -0.47, "rev-vdW-DF2": -0.55, "RPBE": -0.55}, "first_layer's_binding_against_free_atoms_eV": {"r²SCAN+rVV10": 4.39, "PBEsol": 4.36, "rev-vdW-DF2": 3.94, "RPBE": 3.38}, "first_layer_buried_under_the_substrate's_top_layer_over_lying_on_it_eV": {"r²SCAN+rVV10": 1.21, "PBEsol": 1.24, "rev-vdW-DF2": 1.28, "RPBE": 1.33}, "free_atom's_unpaired_electrons": {"r²SCAN+rVV10": 1.0, "PBEsol": 1.0, "rev-vdW-DF2": 1.0, "RPBE": 1.0}, "bulk_metal_cohesive_energy_eV": {"r²SCAN+rVV10": 4.14, "PBEsol": 4.08, "rev-vdW-DF2": 3.6, "RPBE": 3.04}, "in_r²SCAN+rVV10": {"surface_cell_ang": [[3.143, 0.0], [0.0, 3.143]], "bulk_metal": "fcc, with a = 3.561 Å", "principal_strains_of_the_layers_percent": {"against its own fcc (100)": [24.8, 24.8], "against bcc (100) at the same volume per atom": [11.2, 11.2]}, "clean_slab": {"work_function_eV": 3.92}, "with 1 layer": {"neighbours_beneath_from_the_first_layer_up": ["4 Mo at 2.62 Å and 1 Mo at 2.84 Å, and straight above Mo at a depth of 2.84 Å"], "bader_charges_from_the_first_layer_up_e": [-0.29], "Hirshfeld_moments_from_the_first_layer_up_muB": [0.04], "top_layer's_d_band_centre_within_-10_to_8_eV_of_the_Fermi_level_eV": -2.47, "work_function_eV": 4.81, "atoms_ang": ["Mo 0.000 0.000 2.000", "Mo 1.572 1.572 3.572", "Mo 0.000 0.000 5.128", "Mo 1.572 1.572 6.701", "Mo 0.000 0.000 8.282", "Mo 1.572 1.572 9.838", "Mo 0.001 0.001 11.427", "Mo 1.573 1.573 12.987", "Mo 0.001 0.001 14.574", "Mo 1.573 1.573 16.035", "Cu 3.145 3.145 17.415"]}, "with 2 layers": {"neighbours_beneath_from_the_first_layer_up": ["4 Mo at 2.67 Å and 1 Mo at 2.94 Å, and straight above Mo at a depth of 2.94 Å", "4 Cu at 2.47 Å and 1 Mo at 2.54 Å, and straight above Mo at a depth of 2.54 Å"], "bader_charges_from_the_first_layer_up_e": [-0.24, -0.05], "Hirshfeld_moments_from_the_first_layer_up_muB": [0.0, 0.0], "top_layer's_d_band_centre_within_-10_to_8_eV_of_the_Fermi_level_eV": -2.41, "work_function_eV": 3.78, "atoms_ang": ["Mo 0.000 0.000 2.000", "Mo 1.572 1.572 3.572", "Mo 0.000 0.000 5.133", "Mo 1.571 1.571 6.700", "Mo -0.001 -0.001 8.284", "Mo 1.570 1.570 9.840", "Mo -0.002 -0.002 11.432", "Mo 1.570 1.570 12.989", "Mo -0.002 -0.002 14.580", "Mo 1.569 1.569 16.050", "Cu 3.141 3.141 17.523", "Cu 4.713 4.713 18.590"]}, "with 3 layers": {"neighbours_beneath_from_the_first_layer_up": ["4 Mo at 2.65 Å and 1 Mo at 2.90 Å, and straight above Mo at a depth of 2.90 Å", "4 Cu at 2.56 Å and 1 Mo at 2.73 Å, and straight above Mo at a depth of 2.73 Å", "1 Cu at 2.39 Å and 4 Cu at 2.49 Å, and straight above Cu at a depth of 2.39 Å"], "bader_charges_from_the_first_layer_up_e": [-0.23, -0.05, 0.0], "Hirshfeld_moments_from_the_first_layer_up_muB": [0.0, 0.0, 0.0], "top_layer's_d_band_centre_within_-10_to_8_eV_of_the_Fermi_level_eV": -2.05, "work_function_eV": 4.66, "atoms_ang": ["Mo 0.000 0.000 2.000", "Mo 1.572 1.572 3.572", "Mo -0.001 -0.001 5.132", "Mo 1.571 1.571 6.700", "Mo -0.001 -0.001 8.286", "Mo 1.570 1.570 9.839", "Mo -0.002 -0.002 11.434", "Mo 1.570 1.570 12.985", "Mo -0.002 -0.002 14.584", "Mo 1.570 1.570 16.033", "Cu 3.141 3.141 17.481", "Cu 4.713 4.713 18.759", "Cu 6.284 6.284 19.872"]}, "with the buried layer": {"top_atoms_ang": ["Mo 1.571 1.571 12.994", "Mo -0.001 -0.001 14.560", "Cu 1.570 1.570 15.862", "Mo 3.142 3.142 17.058"]}}, "notes_on_the_results": {"doubts": ["The clean slab is magnetic in r²SCAN+rVV10, which may be an artefact, and the energies there include whatever of that magnetism the metal quenches."]}, "run_times": ["r²SCAN+rVV10 relaxation of a bulk metal in the DFT code, 2 runs (1 atoms): 8 to 9 s each on 8 vCPUs (AMD EPYC).", "r²SCAN+rVV10 relaxation of a clean slab (10 atoms): 305 s on 16 vCPUs (AMD EPYC).", "r²SCAN+rVV10 relaxation of whole layers, with the search for lower states, in the DFT code, 4 runs (11 to 13 atoms): 249 to 319 s each on 8 vCPUs (AMD EPYC).", "r²SCAN+rVV10 relaxation of whole layers from a shifted start, with no symmetry, in the DFT code, 8 runs (11 to 13 atoms): 129 to 308 s each on 8 vCPUs (AMD EPYC, Intel Xeon).", "PBEsol relaxation of a bulk metal in the DFT code, 2 runs (1 atoms): 7 s each on 8 vCPUs (AMD EPYC).", "PBEsol relaxation of a clean slab (10 atoms): 18 s on 16 vCPUs (AMD EPYC).", "PBEsol relaxation of whole layers, with the search for lower states, in the DFT code, 4 runs (11 to 13 atoms): 81 to 95 s each on 8 vCPUs (AMD EPYC).", "PBEsol relaxation of whole layers from a shifted start, with no symmetry, in the DFT code, 4 runs (11 to 13 atoms): 39 to 86 s each on 8 vCPUs (AMD EPYC).", "rev-vdW-DF2 relaxation of a bulk metal in the DFT code, 2 runs (1 atoms): 7 to 8 s each on 8 vCPUs (AMD EPYC).", "rev-vdW-DF2 relaxation of a clean slab (10 atoms): 24 s on 16 vCPUs (AMD EPYC).", "rev-vdW-DF2 relaxation of whole layers, with the search for lower states, in the DFT code, 4 runs (11 to 13 atoms): 94 to 148 s each on 8 vCPUs (AMD EPYC).", "rev-vdW-DF2 relaxation of whole layers from a shifted start, with no symmetry, in the DFT code, 4 runs (11 to 13 atoms): 49 to 61 s each on 8 vCPUs (AMD EPYC).", "RPBE relaxation of a bulk metal in the DFT code, 2 runs (1 atoms): 6 to 7 s each on 8 vCPUs (AMD EPYC).", "RPBE relaxation of a clean slab (10 atoms): 20 s on 16 vCPUs (AMD EPYC).", "RPBE relaxation of whole layers, with the search for lower states, in the DFT code, 4 runs (11 to 13 atoms): 118 to 166 s each on 8 vCPUs (AMD EPYC).", "RPBE relaxation of whole layers from a shifted start, with no symmetry, in the DFT code, 4 runs (11 to 13 atoms): 37 to 65 s each on 8 vCPUs (AMD EPYC).", "r²SCAN+rVV10 single point of a clean slab, with the search for lower states, in the DFT code (10 atoms): 146 s on 16 vCPUs (AMD EPYC).", "r²SCAN+rVV10 states of a free atom in the DFT code (1 atoms): 31 s on 8 vCPUs (AMD EPYC).", "PBEsol single point of a clean slab, with the search for lower states, in the DFT code (10 atoms): 52 s on 16 vCPUs (AMD EPYC).", "PBEsol states of a free atom in the DFT code (1 atoms): 11 s on 8 vCPUs (AMD EPYC).", "rev-vdW-DF2 single point of a clean slab, with the search for lower states, in the DFT code (10 atoms): 54 s on 16 vCPUs (AMD EPYC).", "rev-vdW-DF2 states of a free atom in the DFT code (1 atoms): 23 s on 8 vCPUs (AMD EPYC).", "RPBE single point of a clean slab, with the search for lower states, in the DFT code (10 atoms): 62 s on 16 vCPUs (AMD EPYC).", "RPBE states of a free atom in the DFT code (1 atoms): 11 s on 8 vCPUs (AMD EPYC)."]}